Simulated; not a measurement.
{"material": "P-3m1 Er₂O₂Se(0001) on P6₃mc BeO(11-20)", "family": "junctions of semiconductors and insulators", "design": {"substrate": "BeO", "film": "Er2O2Se", "fit": 1}, "method": "One abrupt interface between two stoichiometric slabs in vacuum, at 0 K, with the film strained to the substrate. Indices are on the axes of each space group's standard setting. Each crystal was relaxed beforehand in r²SCAN+rVV10 in VASP. The learned potential PET-MAD ranked its faces and endings, and with D3 chose the arrangement, and but for magnetic metals and some other magnets set the film's thinning and inner displacements and each slab's far face, which DFT holds as they are. r²SCAN+rVV10 in our DFT code (PAW, 480 eV, dipole correction) relaxed up to 6 Å on each side of the interface, and the same atoms of each slab alone, for up to three pairs of endings. The values are those of the pair with the highest work of separation less the cost of its two cuts, which is the potential's less what the bare slabs gain in DFT. Band edges are those of the unstrained bulk crystals in HSE06, plus any spin–orbit shift from r²SCAN in VASP, lined up by the atoms' potentials in each slab's middle, and followed to the interface along any field there.", "check_against_measurements": {"summary": "The valence offsets were compared with published measurements on 103 pairs, whatever face was measured, and the conduction offsets on 40, many of them derived from measured gaps. They were 0.91 and 0.93 eV off (root mean square). Half of the valence offsets were within 0.38 eV, but 19 missed by over 1 eV, and the worst by 3.9 eV. Sorted afterwards, those with a face that is said to be made neutral by a partly filled plane, or with a warning of a field, did no better than predicting no change, and those with a gap of over 6 eV were about 1.2 eV off. The work and the dipole are unchecked. About a fifth of the library was added after this comparison: most of its magnets, ordered alloys and semimetals, every crystal of over 24 atoms, and those with Pr, Nd or a noble gas.", "properties": {"valence offset": {"bar": "missed, with a mean error in a change of 0.92 eV, against a bar of 0.35 and 1.76 for predicting no change", "least_change_taken_as_resolved": "0.95 eV"}, "conduction offset": {"bar": "missed, with a mean error in a change of 0.70 eV, against a bar of 0.35 and 1.42 for predicting no change", "least_change_taken_as_resolved": "0.95 eV"}}}, "known_limit": "Where our DFT code holds a lanthanide's 4f shell in the core, it uses pslibrary's PAW files with an added f projector. That projector was set by agreement with VASP, so a repeat in VASP isn't wholly independent.", "warnings": ["The 4f electrons of Er are held in the core, as for a trivalent atom, by pslibrary's PAW files with an added f projector that was set by agreement with VASP.", "Nothing tests how far the two crystals would react in time, or whether this interface could be grown. Other faces, endings or oxygen contents can give very different values."], "caution": "Some of these results are doubtful; see the notes after them.", "substrate": {"formula": "BeO", "space_group": "P6_3mc", "lattice_lengths_A": [2.689, 2.689, 4.366], "face": "(11-20)", "cells_in_the_ending": 1, "outer_planes_before_relaxing": "Be₂O₂, Be₂O₂ at 1.3 Å, Be₂O₂ at 2.7 Å", "on_the_relaxed_bare_face": "each element's outermost atom lies at a depth of 0.0 Å for O and 0.2 Å for Be", "hse06_gap_eV": 9.59, "r2scan_rvv10_gap_without_spin_orbit_coupling_eV": 8.51, "spin_orbit_coupling_included": false, "bare_ionisation_energy_eV": 8.56, "bare_electron_affinity_eV": -1.03}, "film": {"formula": "Er2O2Se", "space_group": "P-3m1", "lattice_lengths_A": [3.767, 3.767, 6.712], "face": "(0001)", "cells_in_the_ending": 1, "outer_planes_before_relaxing": "O, Er at 0.6 Å, Se at 2.5 Å", "on_the_relaxed_bare_face": "each element's outermost atom lies at a depth of 0.0 Å for O, 0.6 Å for Er and 2.5 Å for Se", "note": "The lattice lengths are the unstrained crystal's, and the bare levels the strained film's.", "hse06_gap_eV": 2.97, "r2scan_rvv10_gap_without_spin_orbit_coupling_eV": 2.5, "spin_orbit_coupling_included": true, "bare_ionisation_energy_eV": 4.85, "bare_electron_affinity_eV": 1.88}, "fit": "5 cells of Er₂O₂Se(0001) on 3 of BeO(11-20), with [1-100] along [1-101], in 61.0 Å² and 219 atoms; the film is strained by +3.4% and −4.0% in the plane and +0.4% along its normal", "values": {"valence_offset_eV": 2.84, "conduction_offset_eV": -3.78, "work_of_separation_J_per_m2": 1.6, "shortest_distance_across_A": 1.57, "interface_dipole_eV": -0.87, "alignment": "straddling (type I), with the lower conduction edge in Er₂O₂Se and the higher valence edge in Er₂O₂Se"}, "standard_errors": {}, "definitions": {"valence_offset_eV": "The film's valence edge less the substrate's.", "conduction_offset_eV": "The film's conduction edge less the substrate's.", "work_of_separation_J_per_m2": "The energy to part the interface into two relaxed slabs, with the film still strained.", "shortest_distance_across_A": "The shortest distance between an atom of the substrate and one of the film.", "interface_dipole_eV": "How far joining raises the film's levels against the substrate's, from where a common vacuum level puts them."}, "search": ["the learned potential PET-MAD, with D3's dispersion, relaxed 32 placings, and has a work of separation of 1.55 J/m² for this one", "BeO ends, before relaxing and in one cell of its face, in Be₂O₂, Be₂O₂ at 1.3 Å, Be₂O₂ at 2.7 Å", "Er₂O₂Se ends, before relaxing and in one cell of its face, in O, Er at 0.6 Å, Se at 2.5 Å", "the potential has no spin, and was given Y in place of Er"], "other_endings": [], "bonding": "shortest distance across 1.57 Å (O–Be, the film's atom first); contacts within 1.17 times their covalent radii and 0.7 Å of both atoms' shortest: O–Be 8.2 per nm² at 1.57–1.75 Å, Er–O 9.8 per nm² at 2.24–2.67 Å", "structure": {"cell_A": [[4.366, 4.657, 0.0], [-8.732, 4.657, 0.0], [0.0, 0.0, 50.4]], "symbols": "Be Be O O Be Be O O Be Be O O Be Be O O Be Be O O Be Be O O Be Be O O Be Be O O Be Be O O Be Be O O Be Be O O Be Be O O Be Be O O Be Be O O Be Be O O Be Be O O Be Be O O Be Be O O Be Be O O Be Be O O Be Be O O Be Be O O Be Be O O Be Be O O Be Be O O Be Be O O Be Be O O Be Be O O Be Be O O Be Be O O Be Be O O Be Be O O Be Be O O Be Be O O Be Be O O Be Be O O O Er Se Er O O Er Se Er O O Er Se Er O O Er Se Er O O Er Se Er O O Er Se Er O O Er Se Er O O Er Se Er O O Er Se Er O O Er Se Er O O Er Se Er O O Er Se Er O O Er Se Er O O Er Se Er O O Er Se Er O", "substrate_atoms": 144, "positions_from_the_learned_potential_A": [[-0.11, 5.27, 7.81], [-6.66, 4.05, 7.81], [-1.61, 5.41, 7.62], [-3.79, 8.56, 7.62], [-4.36, 3.09, 8.89], [-2.18, 6.23, 8.89], [-1.65, 7.77, 8.92], [-3.83, 6.21, 8.92], [-0.0, 5.43, 10.29], [-6.55, 3.89, 10.29], [-1.65, 5.44, 10.28], [-3.83, 8.53, 10.28], [-4.37, 3.1, 11.62], [-2.18, 6.21, 11.62], [-1.65, 7.76, 11.62], [-3.83, 6.21, 11.62], [-0.0, 5.43, 12.96], [-6.55, 3.88, 12.96], [-1.65, 5.43, 12.96], [-3.83, 8.54, 12.96], [-4.37, 3.1, 14.3], [-2.18, 6.21, 14.3], [-1.65, 7.76, 14.3], [-3.83, 6.21, 14.3], [-0.0, 5.43, 15.65], [-6.55, 3.88, 15.65], [-1.65, 5.43, 15.65], [-3.83, 8.54, 15.65], [-4.37, 3.1, 16.99], [-2.18, 6.21, 16.99], [-1.65, 7.76, 16.99], [-3.83, 6.21, 16.99], [0.01, 5.43, 18.32], [-6.56, 3.88, 18.34], [-1.65, 5.43, 18.32], [-3.83, 8.54, 18.35], [-4.37, 3.1, 19.65], [-2.19, 6.21, 19.61], [-1.66, 7.76, 19.7], [-3.83, 6.21, 19.67], [0.02, 5.45, 21.01], [-6.54, 3.9, 21.09], [-1.64, 5.42, 20.98], [-3.81, 8.53, 21.09], [-4.29, 3.14, 22.29], [-2.32, 6.39, 21.95], [-1.57, 7.63, 22.42], [-3.79, 6.13, 22.3], [-4.47, 5.27, 7.81], [2.07, 4.05, 7.81], [-5.98, 5.41, 7.62], [0.57, 3.9, 7.62], [-4.36, 7.75, 8.89], [-6.55, 6.23, 8.89], [2.72, 3.11, 8.92], [0.54, 1.55, 8.92], [-4.37, 5.43, 10.29], [2.18, 3.89, 10.29], [-6.02, 5.44, 10.28], [0.53, 3.88, 10.28], [-4.37, 7.76, 11.62], [-6.55, 6.21, 11.62], [2.72, 3.1, 11.62], [0.53, 1.55, 11.62], [-4.37, 5.43, 12.96], [2.18, 3.88, 12.96], [-6.02, 5.43, 12.96], [0.53, 3.88, 12.96], [-4.37, 7.76, 14.3], [-6.55, 6.21, 14.3], [2.72, 3.1, 14.3], [0.53, 1.55, 14.3], [-4.37, 5.43, 15.65], [2.18, 3.88, 15.65], [-6.02, 5.43, 15.65], [0.53, 3.88, 15.65], [-4.37, 7.76, 16.99], [-6.55, 6.21, 16.99], [2.72, 3.1, 16.99], [0.53, 1.55, 16.99], [-4.37, 5.43, 18.32], [2.18, 3.88, 18.32], [-6.02, 5.43, 18.35], [0.54, 3.88, 18.33], [-4.37, 7.77, 19.68], [-6.56, 6.21, 19.68], [2.72, 3.1, 19.65], [0.54, 1.55, 19.69], [-4.39, 5.4, 20.99], [2.16, 3.91, 20.97], [-6.02, 5.42, 21.07], [0.52, 3.91, 21.0], [-4.45, 7.68, 22.34], [-6.62, 6.32, 22.31], [2.67, 3.15, 22.23], [0.52, 1.63, 22.37], [-0.11, 0.61, 7.81], [-2.29, 4.05, 7.81], [2.76, 5.41, 7.62], [-3.79, 3.9, 7.62], [0.0, 3.09, 8.89], [-2.18, 1.57, 8.89], [-1.65, 3.11, 8.92], [0.54, 6.21, 8.92], [-0.0, 0.77, 10.29], [-2.19, 3.89, 10.29], [2.72, 5.44, 10.28], [-3.83, 3.88, 10.28], [-0.0, 3.1, 11.62], [-2.18, 1.55, 11.62], [-1.65, 3.1, 11.62], [0.53, 6.21, 11.62], [-0.0, 0.78, 12.96], [-2.18, 3.88, 12.96], [2.72, 5.43, 12.96], [-3.83, 3.88, 12.96], [-0.0, 3.1, 14.3], [-2.18, 1.55, 14.3], [-1.65, 3.1, 14.3], [0.53, 6.21, 14.3], [-0.0, 0.78, 15.65], [-2.18, 3.88, 15.65], [2.72, 5.43, 15.65], [-3.83, 3.88, 15.65], [-0.0, 3.1, 16.99], [-2.18, 1.55, 16.99], [-1.65, 3.1, 16.99], [0.53, 6.21, 16.99], [-0.0, 0.78, 18.34], [-2.19, 3.88, 18.32], [2.72, 5.43, 18.33], [-3.84, 3.88, 18.33], [-0.01, 3.1, 19.66], [-2.18, 1.56, 19.66], [-1.65, 3.1, 19.65], [0.54, 6.21, 19.66], [-0.0, 0.79, 21.07], [-2.19, 3.86, 21.0], [2.73, 5.43, 21.0], [-3.83, 3.89, 20.98], [-0.08, 3.17, 22.31], [-2.16, 1.53, 22.32], [-1.66, 3.07, 22.29], [0.57, 6.25, 22.31], [-7.84, 4.88, 42.78], [-1.15, 0.86, 42.19], [-4.93, 7.99, 40.18], [-7.84, 4.88, 38.17], [-1.15, 0.89, 37.57], [-7.83, 4.84, 35.89], [-1.14, 0.86, 35.33], [-4.93, 7.99, 33.36], [-7.84, 4.88, 31.39], [-1.15, 0.89, 30.83], [-7.83, 4.84, 29.15], [-1.14, 0.84, 28.56], [-4.94, 7.99, 26.67], [-8.1, 5.14, 24.55], [-1.62, 1.01, 23.87], [-1.72, 3.01, 42.78], [-3.77, 3.66, 42.19], [1.18, 6.13, 40.18], [-1.73, 3.02, 38.17], [-3.77, 3.69, 37.57], [-1.72, 2.98, 35.89], [-3.76, 3.65, 35.33], [1.19, 6.13, 33.36], [-1.72, 3.02, 31.39], [-3.77, 3.69, 30.83], [-1.72, 2.98, 29.15], [-3.79, 3.65, 28.53], [1.21, 6.13, 26.59], [-1.75, 3.08, 24.57], [-3.81, 3.62, 23.86], [1.77, 3.94, 42.78], [-0.28, 4.59, 42.19], [0.31, 2.4, 40.18], [1.77, 3.95, 38.17], [-0.28, 4.62, 37.57], [1.78, 3.91, 35.89], [-0.27, 4.58, 35.33], [0.31, 2.4, 33.36], [1.77, 3.95, 31.39], [-0.28, 4.62, 30.83], [1.78, 3.91, 29.15], [-0.26, 4.58, 28.57], [0.32, 2.45, 26.56], [2.12, 3.64, 24.39], [0.05, 4.1, 23.81], [-4.34, 5.81, 42.78], [-6.39, 6.45, 42.19], [-5.8, 4.27, 40.18], [-4.35, 5.81, 38.17], [-6.39, 6.48, 37.57], [-4.34, 5.78, 35.89], [-6.38, 6.44, 35.33], [-5.8, 4.26, 33.36], [-4.34, 5.81, 31.39], [-6.39, 6.48, 30.83], [-4.34, 5.78, 29.15], [-6.38, 6.43, 28.55], [-5.83, 4.22, 26.52], [-4.32, 5.71, 24.53], [-6.29, 6.02, 23.9], [-0.85, 6.74, 42.78], [-2.9, 7.38, 42.19], [-2.31, 5.2, 40.18], [-0.85, 6.74, 38.17], [-2.9, 7.41, 37.57], [-0.84, 6.71, 35.89], [-2.89, 7.37, 35.33], [-2.31, 5.19, 33.36], [-0.85, 6.74, 31.39], [-2.9, 7.41, 30.83], [-0.84, 6.71, 29.15], [-2.89, 7.4, 28.55], [-2.22, 5.27, 26.41], [-0.39, 6.33, 24.33], [-4.21, 7.91, 23.89]], "relaxed_positions_A": [[-0.11, 5.27, 7.81], [-6.66, 4.05, 7.81], [-1.61, 5.41, 7.62], [-3.79, 8.56, 7.62], [-4.36, 3.09, 8.89], [-2.18, 6.23, 8.89], [-1.65, 7.77, 8.92], [-3.83, 6.21, 8.92], [-0.0, 5.43, 10.29], [-6.55, 3.89, 10.29], [-1.65, 5.44, 10.28], [-3.83, 8.53, 10.28], [-4.37, 3.1, 11.62], [-2.18, 6.21, 11.62], [-1.65, 7.76, 11.62], [-3.83, 6.21, 11.62], [-0.0, 5.43, 12.96], [-6.55, 3.88, 12.96], [-1.65, 5.43, 12.96], [-3.83, 8.54, 12.96], [-4.37, 3.1, 14.3], [-2.18, 6.21, 14.3], [-1.65, 7.76, 14.3], [-3.83, 6.21, 14.3], [-0.0, 5.43, 15.65], [-6.55, 3.88, 15.65], [-1.65, 5.43, 15.65], [-3.83, 8.54, 15.65], [-4.37, 3.1, 16.99], [-2.18, 6.21, 16.99], [-1.65, 7.76, 16.99], [-3.83, 6.21, 16.99], [0.01, 5.43, 18.33], [-6.55, 3.88, 18.35], [-1.65, 5.43, 18.32], [-3.83, 8.54, 18.35], [-4.37, 3.1, 19.67], [-2.18, 6.21, 19.63], [-1.66, 7.76, 19.7], [-3.83, 6.21, 19.68], [0.02, 5.46, 21.04], [-6.54, 3.89, 21.11], [-1.64, 5.42, 21.0], [-3.82, 8.53, 21.1], [-4.29, 3.14, 22.33], [-2.32, 6.38, 21.99], [-1.57, 7.64, 22.42], [-3.8, 6.13, 22.32], [-4.47, 5.27, 7.81], [2.07, 4.05, 7.81], [-5.98, 5.41, 7.62], [0.57, 3.9, 7.62], [-4.36, 7.75, 8.89], [-6.55, 6.23, 8.89], [2.72, 3.11, 8.92], [0.54, 1.55, 8.92], [-4.37, 5.43, 10.29], [2.18, 3.89, 10.29], [-6.02, 5.44, 10.28], [0.53, 3.88, 10.28], [-4.37, 7.76, 11.62], [-6.55, 6.21, 11.62], [2.72, 3.1, 11.62], [0.53, 1.55, 11.62], [-4.37, 5.43, 12.96], [2.18, 3.88, 12.96], [-6.02, 5.43, 12.96], [0.53, 3.88, 12.96], [-4.37, 7.76, 14.3], [-6.55, 6.21, 14.3], [2.72, 3.1, 14.3], [0.53, 1.55, 14.3], [-4.37, 5.43, 15.65], [2.18, 3.88, 15.65], [-6.02, 5.43, 15.65], [0.53, 3.88, 15.65], [-4.37, 7.76, 16.99], [-6.55, 6.21, 16.99], [2.72, 3.1, 16.99], [0.53, 1.55, 16.99], [-4.37, 5.43, 18.33], [2.19, 3.88, 18.33], [-6.02, 5.43, 18.35], [0.53, 3.88, 18.33], [-4.37, 7.77, 19.7], [-6.56, 6.21, 19.69], [2.72, 3.1, 19.66], [0.54, 1.55, 19.7], [-4.39, 5.4, 21.02], [2.16, 3.91, 20.98], [-6.02, 5.42, 21.08], [0.51, 3.91, 21.01], [-4.46, 7.68, 22.37], [-6.62, 6.31, 22.34], [2.66, 3.14, 22.25], [0.52, 1.62, 22.38], [-0.11, 0.61, 7.81], [-2.29, 4.05, 7.81], [2.76, 5.41, 7.62], [-3.79, 3.9, 7.62], [0.0, 3.09, 8.89], [-2.18, 1.57, 8.89], [-1.65, 3.11, 8.92], [0.54, 6.21, 8.92], [-0.0, 0.77, 10.29], [-2.19, 3.89, 10.29], [2.72, 5.44, 10.28], [-3.83, 3.88, 10.28], [-0.0, 3.1, 11.62], [-2.18, 1.55, 11.62], [-1.65, 3.1, 11.62], [0.53, 6.21, 11.62], [-0.0, 0.78, 12.96], [-2.18, 3.88, 12.96], [2.72, 5.43, 12.96], [-3.83, 3.88, 12.96], [-0.0, 3.1, 14.3], [-2.18, 1.55, 14.3], [-1.65, 3.1, 14.3], [0.53, 6.21, 14.3], [-0.0, 0.78, 15.65], [-2.18, 3.88, 15.65], [2.72, 5.43, 15.65], [-3.83, 3.88, 15.65], [-0.0, 3.1, 16.99], [-2.18, 1.55, 16.99], [-1.65, 3.1, 16.99], [0.53, 6.21, 16.99], [0.0, 0.78, 18.35], [-2.19, 3.88, 18.33], [2.72, 5.43, 18.33], [-3.84, 3.88, 18.33], [-0.01, 3.11, 19.68], [-2.18, 1.56, 19.68], [-1.65, 3.11, 19.66], [0.54, 6.21, 19.67], [-0.0, 0.79, 21.09], [-2.18, 3.86, 21.02], [2.73, 5.43, 21.01], [-3.83, 3.89, 21.0], [-0.07, 3.17, 22.33], [-2.15, 1.52, 22.35], [-1.65, 3.06, 22.3], [0.57, 6.25, 22.33], [-7.82, 4.87, 42.66], [-1.14, 0.86, 42.08], [-4.91, 7.99, 40.06], [-7.83, 4.88, 38.06], [-1.14, 0.89, 37.46], [-7.81, 4.84, 35.78], [-1.13, 0.85, 35.22], [-4.91, 7.99, 33.25], [-7.82, 4.88, 31.28], [-1.14, 0.89, 30.72], [-7.81, 4.84, 29.04], [-1.12, 0.83, 28.49], [-4.92, 7.98, 26.64], [-8.1, 5.14, 24.55], [-1.62, 1.0, 23.88], [-1.71, 3.01, 42.66], [-3.75, 3.66, 42.08], [1.2, 6.13, 40.06], [-1.71, 3.02, 38.06], [-3.76, 3.68, 37.46], [-1.7, 2.98, 35.78], [-3.75, 3.65, 35.22], [1.2, 6.12, 33.25], [-1.71, 3.02, 31.28], [-3.76, 3.68, 30.72], [-1.7, 2.98, 29.04], [-3.77, 3.64, 28.46], [1.24, 6.12, 26.56], [-1.73, 3.08, 24.57], [-3.8, 3.61, 23.88], [1.78, 3.94, 42.66], [-0.26, 4.59, 42.08], [0.32, 2.4, 40.06], [1.78, 3.95, 38.06], [-0.27, 4.62, 37.46], [1.79, 3.91, 35.78], [-0.26, 4.58, 35.22], [0.33, 2.4, 33.25], [1.78, 3.95, 31.28], [-0.27, 4.62, 30.72], [1.79, 3.91, 29.04], [-0.24, 4.57, 28.49], [0.33, 2.45, 26.52], [2.15, 3.63, 24.4], [0.07, 4.1, 23.82], [-4.33, 5.8, 42.66], [-6.37, 6.45, 42.08], [-5.79, 4.26, 40.06], [-4.33, 5.81, 38.06], [-6.38, 6.48, 37.46], [-4.32, 5.77, 35.78], [-6.37, 6.44, 35.22], [-5.79, 4.26, 33.25], [-4.33, 5.81, 31.28], [-6.38, 6.48, 30.72], [-4.32, 5.77, 29.04], [-6.36, 6.42, 28.47], [-5.81, 4.2, 26.47], [-4.33, 5.71, 24.54], [-6.29, 6.02, 23.92], [-0.84, 6.74, 42.66], [-2.88, 7.38, 42.08], [-2.3, 5.2, 40.06], [-0.84, 6.74, 38.06], [-2.89, 7.41, 37.46], [-0.83, 6.71, 35.78], [-2.88, 7.37, 35.22], [-2.29, 5.19, 33.25], [-0.84, 6.74, 31.28], [-2.89, 7.41, 30.72], [-0.83, 6.71, 29.04], [-2.88, 7.4, 28.48], [-2.2, 5.26, 26.35], [-0.33, 6.31, 24.37], [-4.23, 7.92, 23.9]], "largest_force_eV_per_A": 0.015}, "notes_on_the_results": {"warnings": ["The joined cell has rearranged, moving an atom of O in Er₂O₂Se by 1.4 Å, and another search could end elsewhere."]}, "run_times": ["structure search with the learned potential PET-MAD and D3 (219 atoms): 424 s on 16 vCPUs (Intel Xeon).", "r²SCAN+rVV10 potentials and edges of a bulk crystal in our DFT code, 2 runs (4 to 5 atoms): 3 to 4 s each on 16 vCPUs (AMD EPYC).", "HSE06 band edges of a bulk crystal in our DFT code (4 atoms): 4 s on 16 vCPUs (AMD EPYC).", "HSE06 band edges of a bulk crystal in our DFT code (5 atoms): 28 s on 16 vCPUs (AMD EPYC).", "r²SCAN+rVV10 relaxation of a slab in our DFT code, 3 runs (75 to 219 atoms): 85 to 1,056 s each on 16 vCPUs (AMD EPYC).", "r²SCAN+rVV10 single point of a slab in our DFT code, 3 runs (75 to 219 atoms): 29 to 155 s each on 16 vCPUs (AMD EPYC, Intel Xeon)."]}